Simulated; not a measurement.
{"material": "Pmmn RuB₂(110) on P-43m Cu₃TaSe₄(110)", "family": "metals on semiconductors and insulators", "design": {"substrate": "Cu3TaSe4", "film": "RuB2", "fit": 1}, "method": "One abrupt interface between two stoichiometric slabs in vacuum, at 0 K, with the film strained to the substrate. Indices are on the axes of each space group's standard setting. Each crystal was relaxed beforehand in r²SCAN+rVV10 in VASP. The learned potential PET-MAD ranked its faces and endings, and with D3 chose the arrangement, and but for magnetic metals and some other magnets set the film's thinning and inner displacements and each slab's far face, which DFT holds as they are. r²SCAN+rVV10 in our DFT code (PAW, 480 eV, dipole correction) relaxed up to 6 Å on each side of the interface, and the same atoms of each slab alone, for up to three pairs of endings. The values are those of the pair with the highest work of separation less the cost of its two cuts, which is the potential's less what the bare slabs gain in DFT. Band edges are those of the unstrained bulk crystals in HSE06, plus any spin–orbit shift from r²SCAN in VASP, lined up by the atoms' potentials in each slab's middle, and followed to the interface along any field there.", "check_against_measurements": {"summary": "The barriers were compared with published measurements on 249 pairs, whatever face was measured and with a pair's two barriers related by its measured gap, and were 0.45 eV off for electrons and 0.53 for holes (root mean square), with the largest misses on wide gaps. Their differences between two substrates under one metal beat predicting none, though for electrons only narrowly without the gaps of over 5 eV, but those between two metals on one substrate didn't: they were 0.44 eV off against 0.38, though 70% of those measured at 0.2 eV or more had the right sign. The works were compared with those of 62 pairs, mostly from liquid drops on ceramics or glass and then raised by 28% (the median by which the solid metals' calculated surface energies exceed their liquids' measured surface tensions), and were 0.76 J/m² too high on average, most of all on nitrides, SiC and diamond, and their differences were worse than predicting none (1.04 against 0.54 J/m²). The dipole is unchecked. Where two metals' barriers were calculated to differ by 0.65 eV or more, the measured difference was typically a third of that, so a ranking of metals is the calculation's, and may not hold in real contacts. The 25 electron barriers that were calculated at 0.6 eV or less, with 1.5 eV or more for holes, were 0.5 eV too low on average. About a fifth of the library was added after this comparison: most of its magnets, ordered alloys and semimetals, every crystal of over 24 atoms, and those with Pr, Nd or a noble gas. Eleven electron barriers with those metals, seven of them Cr's, were then 0.77 eV off, or 0.43 without Cr on BN, which was 2.2 eV too low. Three more were stopped unfinished.", "properties": {"electron barrier": {"bar": "missed, with an error in a change of substrate of 0.63 eV, against a bar of 0.40 and 1.31 for predicting no change", "least_change_taken_as_resolved": "0.65 eV"}, "hole barrier": {"bar": "missed, with an error in a change of substrate of 0.80 eV, against a bar of 0.40 and 1.71 for predicting no change", "least_change_taken_as_resolved": "0.8 eV"}}, "failed": {"a barrier's change between two metals on one substrate": "an error of 0.44 eV, against a bar of 0.40 and 0.38 for predicting no change", "work of separation": "an error in a change of 1.04 J/m², against a bar of 0.45 and 0.54 for predicting no change"}}, "known_limit": "Against measurements of liquid metals on crystals with a gap, this method's works of separation did worse than predicting no change. They are those of ideal, clean faces, and can be many times the measured ones, above all on diamond, SiC and nitrides.", "warnings": ["Nothing tests how far the two crystals would react in time, or whether this interface could be grown. Other faces, endings or oxygen contents can give very different values."], "caution": "Some of these results are doubtful; see the notes after them.", "substrate": {"formula": "Cu3TaSe4", "space_group": "P-43m", "lattice_lengths_A": [5.619, 5.619, 5.619], "face": "(110)", "cells_in_the_ending": 1, "outer_planes_before_relaxing": "CuSe, CuTaSe₂ at 2.0 Å (the cut goes through a plane of Cu₂Se₂, and leaves it partly filled, with CuSe)", "on_the_relaxed_bare_face": "each element's outermost atom lies at a depth of 0.0 Å for Se, 0.4 Å for Cu and 2.0 Å for Ta", "hse06_gap_eV": 2.39, "r2scan_rvv10_gap_without_spin_orbit_coupling_eV": 1.74, "spin_orbit_coupling_included": true, "bare_ionisation_energy_eV": 5.32, "bare_electron_affinity_eV": 2.92}, "film": {"formula": "RuB2", "space_group": "Pmmn", "lattice_lengths_A": [2.861, 4.645, 4.038], "face": "(110)", "cells_in_the_ending": 1, "outer_planes_before_relaxing": "B₂, Ru₂ at 0.5 Å, B₂ at 1.0 Å, B₂ at 2.4 Å", "on_the_relaxed_bare_face": "each element's outermost atom lies at a depth of 0.0 Å for B and 0.4 Å for Ru", "note": "The lattice lengths are the unstrained crystal's, and the bare levels the strained film's.", "bare_work_function_eV": 5.29}, "fit": "2 cells of RuB₂(110) on 1 of Cu₃TaSe₄(110), with [1-10] along [001], in 44.7 Å² and 100 atoms; the film is strained by +3.0% and −1.6% in the plane and −0.6% along its normal", "values": {"electron_barrier_eV": 1.04, "hole_barrier_eV": 1.35, "work_of_separation_J_per_m2": 1.05, "shortest_distance_across_A": 2.03, "interface_dipole_eV": 1.33}, "standard_errors": {}, "definitions": {"electron_barrier_eV": "The substrate's conduction edge less the Fermi level.", "hole_barrier_eV": "The Fermi level less the substrate's valence edge.", "work_of_separation_J_per_m2": "The energy to part the interface into two relaxed slabs, with the film still strained.", "shortest_distance_across_A": "The shortest distance between an atom of the substrate and one of the film.", "interface_dipole_eV": "How far joining raises the film's levels against the substrate's, from where a common vacuum level puts them."}, "search": ["the learned potential PET-MAD, with D3's dispersion, relaxed 32 placings, and has a work of separation of 1.27 J/m² for this one", "Cu₃TaSe₄ ends, before relaxing and in one cell of its face, in CuSe, CuTaSe₂ at 2.0 Å (the cut goes through a plane of Cu₂Se₂, and leaves it partly filled, with CuSe)", "RuB₂ ends, before relaxing and in one cell of its face, in B₂, Ru₂ at 0.5 Å, B₂ at 1.0 Å, B₂ at 2.4 Å"], "other_endings": [], "bonding": "shortest distance across 2.03 Å (B–Se, the film's atom first); contacts within 1.17 times their covalent radii and 0.7 Å of both atoms' shortest: B–Se 2.2 per nm² at 2.03 Å, B–Cu 6.7 per nm² at 2.11–2.17 Å, Ru–Se 4.5 per nm² at 2.60–2.71 Å, Ru–Cu 6.7 per nm² at 2.67–2.76 Å", "structure": {"cell_A": [[5.619, 0.0, 0.0], [0.0, 7.947, 0.0], [0.0, 0.0, 44.8]], "symbols": "Se Cu Cu Ta Se Se Se Cu Cu Se Cu Ta Se Se Se Cu Cu Se Cu Ta Se Se Se Cu Cu Se Cu Ta Se Se Se Cu Cu Se Cu Ta Se Se Cu Se B B Ru Ru B B B B Ru Ru B B B B Ru Ru B B B B Ru Ru B B B B Ru Ru B B B B Ru Ru B B B B Ru Ru B B B B Ru Ru B B B B Ru Ru B B B B Ru Ru B B", "substrate_atoms": 40, "positions_from_the_learned_potential_A": [[4.29, 4.2, 6.62], [3.06, 6.09, 7.11], [0.01, 4.0, 8.63], [2.81, 3.97, 8.58], [1.39, 6.02, 8.73], [1.41, 2.01, 8.56], [4.22, 0.0, 10.6], [2.75, 1.96, 10.58], [2.86, 5.93, 10.65], [4.2, 3.93, 10.6], [0.0, 0.0, 12.6], [2.81, 0.0, 12.6], [1.4, 2.0, 12.6], [1.4, 5.95, 12.6], [4.22, 3.97, 14.58], [2.81, 5.96, 14.59], [2.81, 1.99, 14.59], [4.22, 0.0, 14.6], [0.0, 3.97, 16.57], [2.81, 3.97, 16.57], [1.4, 5.97, 16.57], [1.4, 1.98, 16.57], [4.22, 0.0, 18.55], [2.81, 1.99, 18.56], [2.81, 5.96, 18.56], [4.22, 3.97, 18.57], [0.0, 0.0, 20.55], [2.81, 0.0, 20.55], [1.4, 2.0, 20.55], [1.4, 5.95, 20.55], [4.14, 4.01, 22.5], [2.78, 5.98, 22.56], [2.83, 2.01, 22.49], [4.22, 0.01, 22.55], [0.17, 3.83, 24.13], [2.86, 3.93, 24.62], [1.32, 5.9, 24.46], [1.53, 1.92, 24.48], [2.33, 5.93, 26.53], [4.54, 2.8, 26.15], [2.95, 5.89, 38.18], [0.15, 4.74, 38.18], [3.81, 3.94, 37.8], [0.99, 6.69, 37.81], [1.8, 4.74, 37.56], [4.61, 5.89, 37.56], [1.41, 5.86, 35.92], [4.22, 4.77, 35.92], [2.21, 3.93, 35.42], [5.02, 6.7, 35.42], [0.21, 4.77, 34.99], [3.02, 5.86, 34.99], [5.46, 5.86, 33.51], [2.66, 4.77, 33.51], [0.65, 3.93, 33.04], [3.46, 6.71, 33.04], [4.27, 4.78, 32.57], [1.46, 5.87, 32.58], [3.9, 5.87, 31.09], [1.09, 4.78, 31.09], [4.69, 3.94, 30.63], [1.9, 6.71, 30.67], [2.69, 4.78, 30.15], [5.51, 5.88, 30.17], [2.32, 5.88, 28.65], [5.13, 4.77, 28.61], [3.12, 3.95, 28.17], [0.31, 6.71, 28.26], [1.14, 4.75, 27.9], [3.99, 5.9, 27.84], [2.95, 1.92, 38.18], [0.15, 0.77, 38.18], [3.81, 7.91, 37.8], [0.99, 2.72, 37.81], [1.8, 0.77, 37.56], [4.61, 1.92, 37.56], [1.41, 1.89, 35.92], [4.22, 0.8, 35.92], [2.21, 7.91, 35.42], [5.02, 2.73, 35.42], [0.21, 0.8, 34.99], [3.02, 1.89, 34.99], [5.46, 1.89, 33.51], [2.66, 0.8, 33.51], [0.65, 7.91, 33.04], [3.46, 2.73, 33.04], [4.27, 0.8, 32.57], [1.46, 1.9, 32.58], [3.91, 1.9, 31.09], [1.09, 0.81, 31.1], [4.72, 7.92, 30.65], [1.91, 2.74, 30.64], [2.71, 0.8, 30.17], [5.53, 1.9, 30.16], [2.33, 1.9, 28.59], [5.14, 0.79, 28.58], [3.12, 7.89, 28.29], [0.39, 2.74, 28.26], [1.18, 0.75, 27.9], [3.95, 1.86, 27.83]], "relaxed_positions_A": [[4.29, 4.2, 6.62], [3.06, 6.09, 7.11], [0.01, 4.0, 8.63], [2.81, 3.97, 8.58], [1.39, 6.02, 8.73], [1.41, 2.01, 8.56], [4.22, 0.0, 10.6], [2.75, 1.96, 10.58], [2.86, 5.93, 10.65], [4.2, 3.93, 10.6], [0.0, 0.0, 12.6], [2.81, 0.0, 12.6], [1.4, 2.0, 12.6], [1.4, 5.95, 12.6], [4.22, 3.97, 14.58], [2.81, 5.96, 14.59], [2.81, 1.99, 14.59], [4.22, 0.0, 14.6], [0.0, 3.97, 16.57], [2.81, 3.97, 16.57], [1.4, 5.97, 16.57], [1.4, 1.98, 16.57], [4.22, 0.0, 18.55], [2.81, 1.99, 18.56], [2.81, 5.96, 18.56], [4.22, 3.97, 18.57], [0.0, 0.0, 20.55], [2.81, 0.0, 20.55], [1.4, 2.0, 20.55], [1.4, 5.95, 20.55], [4.17, 4.01, 22.5], [2.79, 5.96, 22.55], [2.85, 2.03, 22.49], [4.23, 0.01, 22.54], [0.17, 3.89, 24.2], [2.86, 3.96, 24.63], [1.32, 5.96, 24.44], [1.53, 1.96, 24.45], [2.32, 5.94, 26.52], [4.51, 2.8, 26.14], [2.97, 5.88, 38.2], [0.16, 4.73, 38.21], [3.82, 3.93, 37.82], [1.0, 6.68, 37.83], [1.81, 4.73, 37.58], [4.62, 5.88, 37.58], [1.42, 5.85, 35.94], [4.23, 4.76, 35.94], [2.22, 3.92, 35.44], [5.03, 6.69, 35.44], [0.22, 4.76, 35.01], [3.03, 5.85, 35.01], [5.47, 5.85, 33.53], [2.67, 4.76, 33.53], [0.66, 3.92, 33.06], [3.48, 6.69, 33.07], [4.28, 4.77, 32.6], [1.47, 5.86, 32.6], [3.9, 5.85, 31.11], [1.09, 4.77, 31.11], [4.7, 3.92, 30.64], [1.92, 6.7, 30.69], [2.71, 4.76, 30.15], [5.52, 5.86, 30.17], [2.33, 5.88, 28.69], [5.11, 4.78, 28.6], [3.08, 3.95, 28.13], [0.34, 6.69, 28.28], [1.12, 4.76, 27.87], [4.0, 5.92, 27.8], [2.97, 1.91, 38.2], [0.16, 0.75, 38.21], [3.82, 7.9, 37.82], [1.0, 2.71, 37.83], [1.81, 0.76, 37.58], [4.62, 1.9, 37.58], [1.42, 1.88, 35.94], [4.23, 0.79, 35.94], [2.22, 7.89, 35.44], [5.03, 2.72, 35.44], [0.22, 0.79, 35.01], [3.03, 1.88, 35.01], [5.47, 1.88, 33.53], [2.67, 0.79, 33.53], [0.66, 7.9, 33.06], [3.48, 2.72, 33.07], [4.28, 0.79, 32.6], [1.47, 1.89, 32.6], [3.9, 1.88, 31.11], [1.09, 0.8, 31.11], [4.71, 7.9, 30.66], [1.91, 2.73, 30.66], [2.7, 0.8, 30.19], [5.52, 1.88, 30.16], [2.31, 1.91, 28.59], [5.13, 0.78, 28.57], [3.1, 7.89, 28.3], [0.37, 2.73, 28.28], [1.16, 0.74, 27.9], [3.92, 1.83, 27.83]], "largest_force_eV_per_A": 0.078}, "notes_on_the_results": {"warnings": ["Cu₃TaSe₄'s bare levels, and so the dipole, are those of its partly filled plane, and may be far from a real surface's. So may the line-up, where the crystals hardly bond.", "The joined cell has rearranged, moving an atom of Se in Cu₃TaSe₄ by 1.3 Å, and another search could end elsewhere.", "The crystals have begun to react or mix, and the values include that. These atoms have lost at least half of their shortest bonds to their own crystal, and are bonded to the other: 1 Cu of Cu₃TaSe₄ (from Se to B)."]}, "run_times": ["structure search with the learned potential PET-MAD and D3 (100 atoms): 169 s on 16 vCPUs (AMD EPYC).", "r²SCAN+rVV10 potentials and edges of a bulk crystal in our DFT code (8 atoms): 5 s on 16 vCPUs (AMD EPYC).", "HSE06 band edges of a bulk crystal in our DFT code (8 atoms): 12 s on 16 vCPUs (AMD EPYC).", "r²SCAN+rVV10 relaxation of a slab in our DFT code, 3 runs (40 to 100 atoms): 48 to 388 s each on 16 vCPUs (Intel Xeon).", "r²SCAN+rVV10 single point of a slab in our DFT code, 3 runs (40 to 100 atoms): 28 to 368 s each on 16 vCPUs (AMD EPYC, Intel Xeon)."]}